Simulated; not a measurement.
{"material": "Pmn2₁ Ag₃AsS₄(110) on P2₁/c HfO₂(10-1)", "family": "junctions of semiconductors and insulators", "design": {"substrate": "HfO2", "film": "Ag3AsS4", "fit": 1}, "method": "One abrupt interface between two stoichiometric slabs in vacuum, at 0 K, with the film strained to the substrate. Indices are on the axes of each space group's standard setting. Each crystal was relaxed beforehand in r²SCAN+rVV10 in VASP. The learned potential PET-MAD ranked its faces and endings, and with D3 chose the arrangement, and but for magnetic metals and some other magnets set the film's thinning and inner displacements and each slab's far face, which DFT holds as they are. r²SCAN+rVV10 in our DFT code (PAW, 480 eV, dipole correction) relaxed up to 6 Å on each side of the interface, and the same atoms of each slab alone, for up to three pairs of endings. The values are those of the pair with the highest work of separation less the cost of its two cuts, which is the potential's less what the bare slabs gain in DFT. Band edges are those of the unstrained bulk crystals in HSE06, plus any spin–orbit shift from r²SCAN in VASP, lined up by the atoms' potentials in each slab's middle, and followed to the interface along any field there.", "check_against_measurements": {"summary": "The valence offsets were compared with published measurements on 103 pairs, whatever face was measured, and the conduction offsets on 40, many of them derived from measured gaps. They were 0.91 and 0.93 eV off (root mean square). Half of the valence offsets were within 0.38 eV, but 19 missed by over 1 eV, and the worst by 3.9 eV. Sorted afterwards, those with a face that is said to be made neutral by a partly filled plane, or with a warning of a field, did no better than predicting no change, and those with a gap of over 6 eV were about 1.2 eV off. The work and the dipole are unchecked. About a fifth of the library was added after this comparison: most of its magnets, ordered alloys and semimetals, every crystal of over 24 atoms, and those with Pr, Nd or a noble gas.", "properties": {"valence offset": {"bar": "missed, with a mean error in a change of 0.92 eV, against a bar of 0.35 and 1.76 for predicting no change", "least_change_taken_as_resolved": "0.95 eV"}, "conduction offset": {"bar": "missed, with a mean error in a change of 0.70 eV, against a bar of 0.35 and 1.42 for predicting no change", "least_change_taken_as_resolved": "0.95 eV"}}}, "warnings": ["Nothing tests how far the two crystals would react in time, or whether this interface could be grown. Other faces, endings or oxygen contents can give very different values."], "caution": "Some of these results are doubtful; see the notes after them.", "substrate": {"formula": "HfO2", "space_group": "P2_1/c", "lattice_lengths_A": [5.093, 5.17, 5.267], "face": "(10-1)", "cells_in_the_ending": 1, "outer_planes_before_relaxing": "O, HfO at 0.7 Å, HfO at 1.1 Å, O₂ at 1.9 Å (the cut goes through a plane of O₂, and leaves it partly filled, with O)", "on_the_relaxed_bare_face": "each element's outermost atom lies at a depth of 0.0 Å for O and 1.0 Å for Hf", "hse06_gap_eV": 5.67, "r2scan_rvv10_gap_without_spin_orbit_coupling_eV": 4.57, "spin_orbit_coupling_included": true, "bare_ionisation_energy_eV": 7.58, "bare_electron_affinity_eV": 1.91}, "film": {"formula": "Ag3AsS4", "space_group": "Pmn2_1", "lattice_lengths_A": [7.725, 6.966, 6.558], "face": "(110)", "cells_in_the_ending": 1, "outer_planes_before_relaxing": "AgS, AgS at 0.4 Å, Ag at 0.9 Å, S at 1.4 Å", "on_the_relaxed_bare_face": "each element's outermost atom lies at a depth of 0.0 Å for S, 0.6 Å for Ag and 1.6 Å for As", "note": "The lattice lengths are the unstrained crystal's, and the bare levels the strained film's.", "hse06_gap_eV": 1.59, "r2scan_rvv10_gap_without_spin_orbit_coupling_eV": 0.87, "spin_orbit_coupling_included": true, "bare_ionisation_energy_eV": 6.13, "bare_electron_affinity_eV": 4.54}, "fit": "1 cell of Ag₃AsS₄(110) on 2 of HfO₂(10-1), with [001] along [101], in 69.3 Å² and 200 atoms; the film is strained by +2.2% and −0.6% in the plane and −0.8% along its normal", "values": {"valence_offset_eV": 1.5, "conduction_offset_eV": -2.58, "work_of_separation_J_per_m2": 0.61, "shortest_distance_across_A": 2.18, "interface_dipole_eV": 0.05, "alignment": "straddling (type I), with the lower conduction edge in Ag₃AsS₄ and the higher valence edge in Ag₃AsS₄"}, "standard_errors": {}, "definitions": {"valence_offset_eV": "The film's valence edge less the substrate's.", "conduction_offset_eV": "The film's conduction edge less the substrate's.", "work_of_separation_J_per_m2": "The energy to part the interface into two relaxed slabs, with the film still strained.", "shortest_distance_across_A": "The shortest distance between an atom of the substrate and one of the film.", "interface_dipole_eV": "How far joining raises the film's levels against the substrate's, from where a common vacuum level puts them."}, "search": ["the learned potential PET-MAD, with D3's dispersion, relaxed 32 placings, and has a work of separation of 0.61 J/m² for this one", "HfO₂ ends, before relaxing and in one cell of its face, in O, HfO at 0.7 Å, HfO at 1.1 Å, O₂ at 1.9 Å (the cut goes through a plane of O₂, and leaves it partly filled, with O)", "Ag₃AsS₄ ends, before relaxing and in one cell of its face, in AgS, AgS at 0.4 Å, Ag at 0.9 Å, S at 1.4 Å"], "other_endings": [], "bonding": "shortest distance across 2.18 Å (Ag–O, the film's atom first); contacts within 1.17 times their covalent radii and 0.7 Å of both atoms' shortest: Ag–O 2.9 per nm² at 2.18–2.32 Å, S–Hf 4.3 per nm² at 2.69–2.94 Å", "structure": {"cell_A": [[0.0, 6.701, 0.0], [-10.341, 0.0, 0.0], [0.0, 0.0, 60.48]], "symbols": "O Hf O O Hf O O Hf O O Hf O O Hf O O Hf O O Hf O O Hf O O Hf O O Hf O O Hf O O Hf O O Hf O O Hf O O Hf O O Hf O O Hf O O Hf O O Hf O O Hf O O Hf O O Hf O O Hf O O Hf O O Hf O O Hf O O Hf O O Hf O O Hf O O Hf O O Hf O O Hf O O Hf O O Hf O O Hf O O Hf O O Hf O O Hf O O Hf O O Hf O Ag S S Ag Ag S S As As S S Ag Ag S S Ag Ag S S Ag Ag S S As As S S Ag Ag S S Ag Ag S S Ag Ag S S As As S S Ag Ag S S Ag Ag S S Ag Ag S S As As S S Ag Ag S S Ag Ag S S Ag Ag S S As As S S Ag Ag S S Ag", "substrate_atoms": 120, "positions_from_the_learned_potential_A": [[-0.41, 5.87, 7.46], [-0.17, 0.94, 8.39], [-1.22, 2.89, 8.36], [-3.94, 2.55, 8.58], [-5.08, 4.4, 8.77], [-4.2, 6.37, 9.42], [-1.67, 0.72, 9.62], [-2.43, 2.69, 10.06], [-1.32, 4.68, 10.27], [-3.84, 4.21, 10.6], [-2.79, 6.15, 10.82], [-3.46, 1.39, 11.34], [-0.88, 2.51, 11.54], [-0.22, 4.4, 12.18], [-1.24, 6.39, 12.33], [-3.92, 5.92, 12.6], [-4.96, 1.22, 12.71], [-4.32, 3.14, 13.37], [-1.74, 4.24, 13.54], [-2.37, 6.17, 14.17], [-1.33, 1.45, 14.31], [-3.84, 0.97, 14.57], [-2.8, 2.94, 14.71], [-3.43, 4.88, 15.35], [-0.85, 5.98, 15.51], [-0.21, 1.21, 16.14], [-1.25, 3.19, 16.28], [-3.92, 2.71, 16.55], [-4.96, 4.68, 16.69], [-4.32, 6.62, 17.32], [-1.74, 1.02, 17.48], [-2.37, 2.96, 18.12], [-1.33, 4.93, 18.26], [-3.84, 4.45, 18.52], [-2.8, 6.43, 18.66], [-3.43, 1.66, 19.3], [-0.85, 2.76, 19.46], [-0.21, 4.7, 20.09], [-1.25, 6.67, 20.23], [-3.92, 6.19, 20.5], [-4.96, 1.47, 20.64], [-4.32, 3.4, 21.27], [-1.74, 4.5, 21.43], [-2.38, 6.42, 22.09], [-1.32, 1.71, 22.24], [-3.83, 1.25, 22.45], [-2.8, 3.23, 22.62], [-3.48, 5.11, 23.21], [-0.92, 6.27, 23.54], [-0.22, 1.48, 24.07], [-1.26, 3.43, 24.25], [-3.89, 2.97, 24.5], [-4.96, 4.95, 24.7], [-4.15, 0.18, 25.05], [-1.48, 1.32, 25.65], [-2.5, 3.23, 26.1], [-1.3, 5.19, 26.23], [-3.79, 4.79, 26.42], [-2.82, 0.02, 26.49], [-3.47, 1.8, 27.12], [-5.58, 5.87, 7.46], [-5.34, 0.94, 8.39], [-6.39, 2.89, 8.36], [-9.11, 2.55, 8.58], [-10.25, 4.4, 8.77], [-9.37, 6.37, 9.42], [-6.84, 0.72, 9.62], [-7.6, 2.69, 10.06], [-6.49, 4.68, 10.27], [-9.01, 4.21, 10.6], [-7.96, 6.15, 10.82], [-8.63, 1.39, 11.34], [-6.05, 2.51, 11.54], [-5.39, 4.4, 12.18], [-6.41, 6.39, 12.33], [-9.09, 5.92, 12.6], [-10.13, 1.22, 12.71], [-9.49, 3.14, 13.37], [-6.91, 4.24, 13.54], [-7.54, 6.17, 14.17], [-6.5, 1.45, 14.31], [-9.01, 0.97, 14.57], [-7.97, 2.94, 14.71], [-8.6, 4.88, 15.35], [-6.02, 5.98, 15.51], [-5.38, 1.21, 16.14], [-6.42, 3.19, 16.28], [-9.09, 2.71, 16.55], [-10.13, 4.68, 16.69], [-9.49, 6.62, 17.32], [-6.91, 1.02, 17.48], [-7.54, 2.96, 18.12], [-6.5, 4.93, 18.26], [-9.01, 4.45, 18.52], [-7.97, 6.43, 18.66], [-8.6, 1.66, 19.3], [-6.02, 2.76, 19.46], [-5.38, 4.7, 20.09], [-6.42, 6.67, 20.23], [-9.09, 6.19, 20.5], [-10.13, 1.47, 20.64], [-9.49, 3.4, 21.27], [-6.91, 4.5, 21.43], [-7.55, 6.42, 22.1], [-6.5, 1.7, 22.21], [-9.01, 1.24, 22.48], [-7.98, 3.22, 22.61], [-8.66, 5.12, 23.24], [-6.08, 6.25, 23.5], [-5.37, 1.48, 24.01], [-6.41, 3.43, 24.17], [-9.05, 2.95, 24.51], [-10.17, 4.95, 24.72], [-9.34, 0.2, 25.18], [-6.66, 1.29, 25.54], [-7.6, 3.27, 25.96], [-6.5, 5.1, 26.2], [-8.96, 4.73, 26.41], [-7.88, 6.66, 26.48], [-8.24, 1.9, 27.27], [-7.77, 1.64, 52.39], [-7.25, 6.01, 53.02], [-9.99, 2.78, 52.53], [-9.31, 5.1, 51.97], [-3.87, 1.53, 50.97], [-3.94, 6.0, 51.95], [-5.81, 3.06, 51.65], [-5.93, 5.26, 51.46], [-0.16, 2.08, 50.54], [-0.31, 6.59, 50.49], [-2.12, 2.97, 50.05], [-2.58, 5.5, 49.95], [-6.7, 1.78, 49.6], [-6.54, 5.96, 49.44], [-9.02, 2.81, 49.09], [-9.01, 5.38, 48.92], [-3.02, 2.16, 47.83], [-2.79, 6.25, 47.6], [-5.48, 2.67, 47.5], [-5.02, 5.12, 47.48], [-9.7, 1.79, 46.93], [-9.74, 6.02, 46.51], [-1.43, 3.13, 46.11], [-1.45, 5.32, 46.13], [-6.05, 1.97, 45.49], [-6.05, 6.48, 45.51], [-8.11, 2.67, 45.11], [-8.14, 5.15, 44.69], [-2.5, 1.79, 44.14], [-2.02, 6.02, 44.12], [-4.73, 2.91, 44.02], [-4.49, 5.52, 43.77], [-8.72, 2.16, 42.7], [-8.49, 6.25, 42.46], [-0.84, 2.67, 42.37], [-0.38, 5.12, 42.35], [-5.06, 1.79, 41.79], [-5.1, 6.02, 41.37], [-7.13, 3.13, 40.98], [-7.15, 5.32, 41.0], [-1.42, 1.97, 40.36], [-1.42, 6.48, 40.37], [-3.47, 2.67, 39.98], [-3.5, 5.15, 39.56], [-8.2, 1.79, 39.01], [-7.73, 6.02, 38.99], [-0.09, 2.91, 38.88], [-10.2, 5.52, 38.64], [-4.08, 2.16, 37.57], [-3.85, 6.25, 37.33], [-6.54, 2.67, 37.23], [-6.08, 5.12, 37.21], [-0.43, 1.79, 36.66], [-0.46, 6.02, 36.24], [-2.49, 3.13, 35.85], [-2.51, 5.32, 35.86], [-7.12, 1.97, 35.23], [-7.12, 6.48, 35.24], [-9.17, 2.67, 34.84], [-9.2, 5.15, 34.43], [-3.56, 1.79, 33.87], [-3.09, 6.02, 33.86], [-5.8, 2.91, 33.75], [-5.46, 5.36, 33.8], [-9.96, 2.14, 32.36], [-9.82, 6.25, 32.25], [-2.09, 2.63, 31.87], [-1.75, 5.17, 31.66], [-6.1, 1.96, 31.48], [-6.23, 6.19, 31.51], [-8.24, 3.32, 30.87], [-8.23, 5.49, 30.93], [-2.79, 2.16, 29.81], [-2.5, 6.64, 29.39], [-4.82, 2.85, 29.56], [-4.42, 5.24, 30.08], [-9.55, 2.53, 28.94], [-8.54, 6.68, 29.09], [-1.43, 3.36, 28.56], [-0.26, 5.67, 28.29]], "relaxed_positions_A": [[-0.41, 5.87, 7.46], [-0.17, 0.94, 8.39], [-1.22, 2.89, 8.36], [-3.94, 2.55, 8.58], [-5.08, 4.4, 8.77], [-4.2, 6.37, 9.42], [-1.67, 0.72, 9.62], [-2.43, 2.69, 10.06], [-1.32, 4.68, 10.27], [-3.84, 4.21, 10.6], [-2.79, 6.15, 10.82], [-3.46, 1.39, 11.34], [-0.88, 2.51, 11.54], [-0.22, 4.4, 12.18], [-1.24, 6.39, 12.33], [-3.92, 5.92, 12.6], [-4.96, 1.22, 12.71], [-4.32, 3.14, 13.37], [-1.74, 4.24, 13.54], [-2.37, 6.17, 14.17], [-1.33, 1.45, 14.31], [-3.84, 0.97, 14.57], [-2.8, 2.94, 14.71], [-3.43, 4.88, 15.35], [-0.85, 5.98, 15.51], [-0.21, 1.21, 16.14], [-1.25, 3.19, 16.28], [-3.92, 2.71, 16.55], [-4.96, 4.68, 16.69], [-4.32, 6.62, 17.32], [-1.74, 1.02, 17.48], [-2.37, 2.96, 18.12], [-1.33, 4.93, 18.26], [-3.84, 4.45, 18.52], [-2.8, 6.43, 18.66], [-3.43, 1.66, 19.3], [-0.85, 2.76, 19.46], [-0.21, 4.7, 20.09], [-1.25, 6.67, 20.23], [-3.92, 6.19, 20.5], [-4.96, 1.47, 20.64], [-4.32, 3.4, 21.27], [-1.74, 4.5, 21.43], [-2.38, 6.43, 22.09], [-1.32, 1.72, 22.24], [-3.82, 1.25, 22.45], [-2.8, 3.23, 22.62], [-3.47, 5.12, 23.21], [-0.92, 6.28, 23.53], [-0.22, 1.5, 24.07], [-1.26, 3.44, 24.24], [-3.89, 2.97, 24.5], [-4.95, 4.96, 24.68], [-4.16, 0.2, 25.05], [-1.49, 1.33, 25.64], [-2.5, 3.23, 26.1], [-1.3, 5.2, 26.24], [-3.79, 4.8, 26.4], [-2.83, 0.03, 26.49], [-3.44, 1.81, 27.14], [-5.58, 5.87, 7.46], [-5.34, 0.94, 8.39], [-6.39, 2.89, 8.36], [-9.11, 2.55, 8.58], [-10.25, 4.4, 8.77], [-9.37, 6.37, 9.42], [-6.84, 0.72, 9.62], [-7.6, 2.69, 10.06], [-6.49, 4.68, 10.27], [-9.01, 4.21, 10.6], [-7.96, 6.15, 10.82], [-8.63, 1.39, 11.34], [-6.05, 2.51, 11.54], [-5.39, 4.4, 12.18], [-6.41, 6.39, 12.33], [-9.09, 5.92, 12.6], [-10.13, 1.22, 12.71], [-9.49, 3.14, 13.37], [-6.91, 4.24, 13.54], [-7.54, 6.17, 14.17], [-6.5, 1.45, 14.31], [-9.01, 0.97, 14.57], [-7.97, 2.94, 14.71], [-8.6, 4.88, 15.35], [-6.02, 5.98, 15.51], [-5.38, 1.21, 16.14], [-6.42, 3.19, 16.28], [-9.09, 2.71, 16.55], [-10.13, 4.68, 16.69], [-9.49, 6.62, 17.32], [-6.91, 1.02, 17.48], [-7.54, 2.96, 18.12], [-6.5, 4.93, 18.26], [-9.01, 4.45, 18.52], [-7.97, 6.43, 18.66], [-8.6, 1.66, 19.3], [-6.02, 2.76, 19.46], [-5.38, 4.7, 20.09], [-6.42, 6.67, 20.23], [-9.09, 6.19, 20.5], [-10.13, 1.47, 20.64], [-9.49, 3.4, 21.27], [-6.91, 4.5, 21.43], [-7.55, 6.43, 22.1], [-6.5, 1.71, 22.2], [-9.01, 1.24, 22.48], [-7.97, 3.23, 22.6], [-8.65, 5.13, 23.25], [-6.06, 6.25, 23.47], [-5.36, 1.49, 24.0], [-6.4, 3.44, 24.16], [-9.05, 2.96, 24.5], [-10.16, 4.96, 24.7], [-9.35, 0.22, 25.18], [-6.69, 1.29, 25.48], [-7.59, 3.28, 25.94], [-6.49, 5.12, 26.18], [-8.95, 4.74, 26.39], [-7.88, 6.67, 26.46], [-8.19, 1.91, 27.26], [-7.76, 1.62, 52.37], [-7.24, 5.99, 53.0], [-9.98, 2.76, 52.51], [-9.3, 5.08, 51.94], [-3.86, 1.51, 50.95], [-3.93, 5.98, 51.93], [-5.8, 3.04, 51.62], [-5.92, 5.24, 51.43], [-0.15, 2.06, 50.52], [-0.3, 6.57, 50.46], [-2.11, 2.95, 50.02], [-2.57, 5.48, 49.92], [-6.69, 1.76, 49.57], [-6.53, 5.94, 49.41], [-9.01, 2.79, 49.06], [-8.99, 5.36, 48.89], [-3.01, 2.14, 47.81], [-2.78, 6.24, 47.57], [-5.47, 2.65, 47.47], [-5.01, 5.1, 47.45], [-9.69, 1.77, 46.9], [-9.72, 6.0, 46.48], [-1.42, 3.11, 46.09], [-1.44, 5.3, 46.1], [-6.04, 1.95, 45.47], [-6.04, 6.46, 45.48], [-8.1, 2.65, 45.08], [-8.13, 5.13, 44.67], [-2.49, 1.77, 44.11], [-2.01, 6.0, 44.1], [-4.72, 2.89, 43.99], [-4.48, 5.5, 43.75], [-8.71, 2.14, 42.67], [-8.48, 6.24, 42.44], [-0.83, 2.65, 42.34], [-0.37, 5.1, 42.32], [-5.05, 1.77, 41.77], [-5.09, 6.0, 41.35], [-7.12, 3.11, 40.95], [-7.14, 5.3, 40.97], [-1.4, 1.95, 40.33], [-1.4, 6.46, 40.35], [-3.46, 2.65, 39.95], [-3.49, 5.13, 39.53], [-8.19, 1.77, 38.98], [-7.72, 6.0, 38.96], [-0.08, 2.89, 38.86], [-10.18, 5.5, 38.62], [-4.07, 2.14, 37.54], [-3.84, 6.24, 37.3], [-6.53, 2.65, 37.21], [-6.07, 5.1, 37.19], [-0.42, 1.77, 36.64], [-0.45, 6.0, 36.21], [-2.48, 3.11, 35.82], [-2.5, 5.3, 35.84], [-7.11, 1.95, 35.2], [-7.11, 6.46, 35.22], [-9.16, 2.65, 34.82], [-9.19, 5.13, 34.4], [-3.55, 1.77, 33.85], [-3.08, 6.0, 33.83], [-5.79, 2.89, 33.73], [-5.46, 5.34, 33.75], [-9.84, 2.07, 32.37], [-9.85, 6.18, 32.23], [-2.05, 2.58, 31.88], [-1.78, 5.12, 31.64], [-6.4, 1.94, 31.49], [-6.27, 6.15, 31.49], [-8.39, 3.28, 30.63], [-8.27, 5.42, 30.91], [-2.84, 2.15, 29.85], [-2.54, 6.63, 29.41], [-4.89, 2.81, 29.65], [-4.45, 5.21, 30.05], [-9.83, 2.28, 28.64], [-8.54, 6.7, 29.11], [-1.53, 3.46, 28.61], [-0.24, 5.7, 28.23]], "largest_force_eV_per_A": 0.062}, "notes_on_the_results": {"warnings": ["HfO₂'s bare levels, and so the dipole, are those of its partly filled plane, and may be far from a real surface's. So may the line-up, where the crystals hardly bond."]}, "run_times": ["structure search with the learned potential PET-MAD and D3 (200 atoms): 561 s on 16 vCPUs (AMD EPYC).", "r²SCAN+rVV10 potentials and edges of a bulk crystal in our DFT code, 2 runs (12 to 16 atoms): 13 s each on 16 vCPUs (AMD EPYC).", "HSE06 band edges of a bulk crystal in our DFT code, 2 runs (12 to 16 atoms): 9 to 12 s each on 16 vCPUs (AMD EPYC, Intel Xeon).", "r²SCAN+rVV10 relaxation of a slab in our DFT code, 3 runs (80 to 200 atoms): 122 to 2,704 s each on 16 vCPUs (AMD EPYC, Intel Xeon).", "r²SCAN+rVV10 single point of a slab in our DFT code, 3 runs (80 to 200 atoms): 45 to 959 s each on 16 vCPUs (AMD EPYC, Intel Xeon)."]}